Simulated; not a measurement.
{"material": "I4₁/amd ScPO₄(100) on P6₃/mmc CuScO₂(10-10)", "family": "junctions of semiconductors and insulators", "design": {"substrate": "CuScO2", "film": "ScPO4", "fit": 1}, "method": "One abrupt interface between two stoichiometric slabs in vacuum, at 0 K, with the film strained to the substrate. Indices are on the axes of each space group's standard setting. Each crystal was relaxed beforehand in r²SCAN+rVV10 in VASP. The learned potential PET-MAD ranked its faces and endings, and with D3 chose the arrangement, and but for magnetic metals and some other magnets set the film's thinning and inner displacements and each slab's far face, which DFT holds as they are. r²SCAN+rVV10 in our DFT code (PAW, 480 eV, dipole correction) relaxed up to 6 Å on each side of the interface, and the same atoms of each slab alone, for up to three pairs of endings. The values are those of the pair with the highest work of separation less the cost of its two cuts, which is the potential's less what the bare slabs gain in DFT. Band edges are those of the unstrained bulk crystals in HSE06, plus any spin–orbit shift from r²SCAN in VASP, lined up by the atoms' potentials in each slab's middle, and followed to the interface along any field there.", "check_against_measurements": {"summary": "The valence offsets were compared with published measurements on 103 pairs, whatever face was measured, and the conduction offsets on 40, many of them derived from measured gaps. They were 0.91 and 0.93 eV off (root mean square). Half of the valence offsets were within 0.38 eV, but 19 missed by over 1 eV, and the worst by 3.9 eV. Sorted afterwards, those with a face that is said to be made neutral by a partly filled plane, or with a warning of a field, did no better than predicting no change, and those with a gap of over 6 eV were about 1.2 eV off. The work and the dipole are unchecked. About a fifth of the library was added after this comparison: most of its magnets, ordered alloys and semimetals, every crystal of over 24 atoms, and those with Pr, Nd or a noble gas.", "properties": {"valence offset": {"bar": "missed, with a mean error in a change of 0.92 eV, against a bar of 0.35 and 1.76 for predicting no change", "least_change_taken_as_resolved": "0.95 eV"}, "conduction offset": {"bar": "missed, with a mean error in a change of 0.70 eV, against a bar of 0.35 and 1.42 for predicting no change", "least_change_taken_as_resolved": "0.95 eV"}}}, "warnings": ["Nothing tests how far the two crystals would react in time, or whether this interface could be grown. Other faces, endings or oxygen contents can give very different values."], "substrate": {"formula": "CuScO2", "space_group": "P6_3/mmc", "lattice_lengths_A": [3.212, 3.212, 11.378], "face": "(10-10)", "cells_in_the_ending": 1, "outer_planes_before_relaxing": "CuO₂, Sc₂ at 0.9 Å, CuO₂ at 1.9 Å, CuO₂ at 2.8 Å", "on_the_relaxed_bare_face": "each element's outermost atom lies at a depth of 0.0 Å for O, 0.1 Å for Cu and 0.9 Å for Sc", "hse06_gap_eV": 3.65, "r2scan_rvv10_gap_without_spin_orbit_coupling_eV": 2.55, "spin_orbit_coupling_included": true, "bare_ionisation_energy_eV": 5.73, "bare_electron_affinity_eV": 2.08}, "film": {"formula": "ScPO4", "space_group": "I4_1/amd", "lattice_lengths_A": [6.562, 6.562, 5.797], "face": "(100)", "cells_in_the_ending": 1, "outer_planes_before_relaxing": "O₂, Sc₂P₂O₄ at 1.2 Å, O₂ at 2.4 Å", "on_the_relaxed_bare_face": "each element's outermost atom lies at a depth of 0.0 Å for O, 1.1 Å for P and 1.3 Å for Sc", "note": "The lattice lengths are the unstrained crystal's, and the bare levels the strained film's.", "hse06_gap_eV": 6.71, "r2scan_rvv10_gap_without_spin_orbit_coupling_eV": 5.22, "spin_orbit_coupling_included": false, "bare_ionisation_energy_eV": 9.21, "bare_electron_affinity_eV": 2.5}, "fit": "2 cells of ScPO₄(100) on 2 of CuScO₂(10-10), with [010] along [1-210], in 73.1 Å² and 256 atoms; the film is strained by −1.9% and −2.1% in the plane and +1.4% along its normal", "values": {"valence_offset_eV": -4.03, "conduction_offset_eV": -0.97, "work_of_separation_J_per_m2": 0.48, "shortest_distance_across_A": 2.39, "interface_dipole_eV": -0.55, "alignment": "staggered (type II), with the lower conduction edge in ScPO₄ and the higher valence edge in CuScO₂"}, "standard_errors": {}, "definitions": {"valence_offset_eV": "The film's valence edge less the substrate's.", "conduction_offset_eV": "The film's conduction edge less the substrate's.", "work_of_separation_J_per_m2": "The energy to part the interface into two relaxed slabs, with the film still strained.", "shortest_distance_across_A": "The shortest distance between an atom of the substrate and one of the film.", "interface_dipole_eV": "How far joining raises the film's levels against the substrate's, from where a common vacuum level puts them."}, "search": ["the learned potential PET-MAD, with D3's dispersion, relaxed 32 placings, and has a work of separation of 0.69 J/m² for this one", "CuScO₂ ends, before relaxing and in one cell of its face, in CuO₂, Sc₂ at 0.9 Å, CuO₂ at 1.9 Å, CuO₂ at 2.8 Å", "ScPO₄ ends, before relaxing and in one cell of its face, in O₂, Sc₂P₂O₄ at 1.2 Å, O₂ at 2.4 Å"], "other_endings": [], "bonding": "shortest distance across 2.39 Å (O–Sc, the film's atom first); contacts within 1.17 times their covalent radii and 0.7 Å of both atoms' shortest: O–Sc 5.5 per nm² at 2.39–2.45 Å, Sc–Cu 5.5 per nm² at 3.44–3.45 Å", "structure": {"cell_A": [[6.424, 0.0, 0.0], [0.0, 11.378, 0.0], [0.0, 0.0, 53.76]], "symbols": "Cu O O Sc Sc Cu O O Cu O O Sc Sc Cu O O Cu O O Sc Sc Cu O O Cu O O Sc Sc Cu O O Cu O O Sc Sc Cu O O Cu O O Sc Sc Cu O O Cu O O Sc Sc Cu O O Cu O O Sc Sc Cu O O Cu O O Sc Sc Cu O O Cu O O Sc Sc Cu O O Cu O O Sc Sc Cu O O Cu O O Sc Sc Cu O O Cu O O Sc Sc Cu O O Cu O O Sc Sc Cu O O O O Sc Sc P P O O O O O O O O Sc Sc P P O O O O O O O O Sc Sc P P O O O O O O O O Sc Sc P P O O O O O O O O Sc Sc P P O O O O O O O O Sc Sc P P O O O O O O O O Sc Sc P P O O O O O O O O Sc Sc P P O O O O O O O O Sc Sc P P O O O O O O O O Sc Sc P P O O O O O O O O Sc Sc P P O O O O O O O O Sc Sc P P O O O O O O", "substrate_atoms": 112, "positions_from_the_learned_potential_A": [[1.6, 2.84, 7.5], [1.61, 1.02, 7.46], [1.6, 4.66, 7.47], [6.42, 0.2, 8.33], [6.42, 5.48, 8.33], [1.61, 8.53, 9.33], [1.61, 10.36, 9.19], [1.61, 6.71, 9.19], [6.42, 2.84, 10.2], [0.0, 1.02, 10.19], [6.42, 4.67, 10.2], [1.61, 11.32, 11.07], [1.6, 5.74, 11.07], [0.0, 8.53, 11.97], [0.0, 10.35, 12.0], [6.42, 6.72, 12.0], [1.61, 2.84, 12.9], [1.61, 1.02, 12.9], [1.61, 4.67, 12.9], [0.0, 0.0, 13.83], [0.0, 5.69, 13.83], [1.61, 8.53, 14.76], [1.61, 10.36, 14.76], [1.61, 6.71, 14.76], [0.0, 2.84, 15.69], [0.0, 1.02, 15.69], [0.0, 4.67, 15.69], [1.61, 0.0, 16.61], [1.61, 5.69, 16.61], [3.21, 8.53, 17.54], [3.21, 10.36, 17.54], [3.21, 6.71, 17.54], [1.61, 2.84, 18.47], [1.61, 1.02, 18.47], [1.61, 4.67, 18.47], [0.0, 0.0, 19.39], [0.0, 5.69, 19.39], [1.61, 8.53, 20.32], [1.61, 10.36, 20.32], [1.61, 6.71, 20.32], [0.0, 2.84, 21.25], [0.0, 1.03, 21.2], [6.42, 4.66, 21.21], [1.61, 0.03, 22.18], [1.6, 5.66, 22.18], [3.21, 8.52, 23.02], [3.21, 10.36, 23.01], [3.21, 6.68, 23.02], [1.6, 2.84, 23.85], [1.63, 1.05, 24.02], [1.58, 4.64, 24.02], [6.42, 11.32, 24.94], [6.42, 5.84, 24.94], [1.61, 8.53, 25.35], [1.56, 10.27, 25.48], [1.65, 6.79, 25.49], [4.82, 2.84, 7.5], [4.82, 1.02, 7.46], [4.81, 4.66, 7.47], [3.21, 0.2, 8.33], [3.2, 5.48, 8.33], [4.82, 8.53, 9.33], [4.82, 10.36, 9.19], [4.82, 6.71, 9.19], [3.21, 2.84, 10.2], [3.21, 1.02, 10.19], [3.21, 4.67, 10.2], [4.82, 11.32, 11.07], [4.82, 5.74, 11.07], [3.21, 8.53, 11.97], [3.21, 10.35, 12.0], [3.21, 6.72, 12.0], [4.82, 2.84, 12.9], [4.82, 1.02, 12.9], [4.82, 4.67, 12.9], [3.21, 0.0, 13.83], [3.21, 5.69, 13.83], [4.82, 8.53, 14.76], [4.82, 10.36, 14.76], [4.82, 6.71, 14.76], [3.21, 2.84, 15.69], [3.21, 1.02, 15.69], [3.21, 4.67, 15.69], [4.82, 0.0, 16.61], [4.82, 5.69, 16.61], [6.42, 8.53, 17.54], [6.42, 10.36, 17.54], [6.42, 6.71, 17.54], [4.82, 2.84, 18.47], [4.82, 1.02, 18.47], [4.82, 4.67, 18.47], [3.21, 0.0, 19.39], [3.21, 5.69, 19.39], [4.82, 8.53, 20.32], [4.82, 10.36, 20.32], [4.82, 6.71, 20.32], [3.21, 2.84, 21.25], [3.21, 1.03, 21.2], [3.21, 4.66, 21.21], [4.82, 0.03, 22.18], [4.82, 5.66, 22.18], [0.0, 8.55, 23.02], [0.0, 10.39, 23.01], [0.0, 6.71, 23.02], [4.82, 2.84, 23.85], [4.79, 1.05, 24.02], [4.84, 4.64, 24.02], [3.21, 11.22, 24.94], [3.21, 5.74, 24.94], [4.83, 8.53, 25.36], [4.86, 10.27, 25.48], [4.78, 6.78, 25.49], [6.41, 8.18, 46.3], [3.21, 8.86, 46.3], [3.2, 4.9, 45.04], [6.42, 6.44, 45.04], [6.42, 3.51, 45.2], [3.2, 7.84, 45.2], [5.26, 4.54, 45.21], [4.36, 6.81, 45.22], [1.15, 4.54, 45.22], [2.05, 6.81, 45.22], [3.2, 8.7, 43.91], [0.0, 8.33, 43.91], [3.2, 5.42, 42.99], [6.42, 5.93, 42.99], [6.42, 7.83, 41.81], [3.2, 3.52, 41.81], [3.21, 6.37, 41.79], [6.41, 4.98, 41.79], [2.03, 7.34, 41.79], [1.17, 4.01, 41.79], [4.38, 7.35, 41.8], [5.24, 4.0, 41.8], [6.4, 5.93, 40.6], [3.22, 5.42, 40.6], [0.01, 8.27, 39.67], [3.19, 8.77, 39.67], [3.2, 4.97, 38.47], [6.42, 6.38, 38.47], [6.41, 3.53, 38.47], [3.21, 7.82, 38.47], [5.23, 4.5, 38.47], [4.39, 6.85, 38.47], [1.16, 4.51, 38.47], [2.04, 6.84, 38.47], [3.19, 8.77, 37.27], [0.01, 8.27, 37.27], [3.22, 5.43, 36.34], [6.4, 5.93, 36.34], [6.41, 7.82, 35.14], [3.21, 3.53, 35.14], [3.2, 6.37, 35.14], [6.42, 4.98, 35.14], [2.02, 7.34, 35.14], [1.17, 4.01, 35.14], [4.37, 7.36, 35.14], [5.25, 4.0, 35.14], [6.4, 5.93, 33.95], [3.22, 5.42, 33.95], [0.01, 8.27, 33.01], [3.19, 8.77, 33.01], [3.21, 5.0, 31.87], [6.42, 6.38, 31.85], [6.42, 3.53, 31.84], [3.2, 7.83, 31.81], [5.24, 4.5, 31.81], [4.38, 6.86, 31.81], [1.17, 4.51, 31.8], [2.03, 6.85, 31.8], [3.21, 8.77, 30.6], [6.42, 8.27, 30.6], [3.21, 5.48, 29.66], [6.41, 5.89, 29.68], [6.42, 7.76, 28.53], [3.21, 3.58, 28.66], [3.21, 6.35, 28.39], [6.42, 4.95, 28.48], [2.05, 7.36, 28.38], [1.16, 3.94, 28.47], [4.37, 7.36, 28.37], [5.26, 3.94, 28.46], [0.0, 5.86, 27.28], [3.21, 5.29, 27.28], [6.41, 2.49, 46.3], [3.21, 3.18, 46.3], [3.2, 10.59, 45.04], [6.42, 0.76, 45.04], [6.42, 9.2, 45.2], [3.2, 2.15, 45.2], [5.26, 10.23, 45.21], [4.36, 1.12, 45.22], [1.15, 10.23, 45.22], [2.05, 1.12, 45.22], [3.2, 3.01, 43.91], [0.0, 2.64, 43.91], [3.2, 11.11, 42.99], [6.42, 0.24, 42.99], [6.42, 2.14, 41.81], [3.2, 9.21, 41.81], [3.21, 0.68, 41.79], [6.41, 10.67, 41.79], [2.03, 1.65, 41.79], [1.17, 9.7, 41.79], [4.38, 1.66, 41.8], [5.24, 9.69, 41.8], [6.4, 0.24, 40.6], [3.22, 11.11, 40.6], [0.01, 2.58, 39.67], [3.19, 3.08, 39.67], [3.2, 10.66, 38.47], [6.42, 0.69, 38.47], [6.41, 9.22, 38.47], [3.21, 2.13, 38.47], [5.23, 10.19, 38.47], [4.39, 1.16, 38.47], [1.16, 10.2, 38.47], [2.04, 1.15, 38.47], [3.19, 3.08, 37.27], [0.01, 2.58, 37.27], [3.22, 11.12, 36.34], [6.4, 0.24, 36.34], [6.41, 2.13, 35.14], [3.21, 9.22, 35.14], [3.2, 0.68, 35.14], [6.42, 10.67, 35.14], [2.02, 1.66, 35.14], [1.17, 9.7, 35.14], [4.37, 1.67, 35.14], [5.25, 9.68, 35.14], [6.4, 0.24, 33.95], [3.22, 11.11, 33.95], [0.01, 2.58, 33.01], [3.19, 3.08, 33.01], [3.21, 10.66, 31.85], [6.42, 0.66, 31.87], [6.42, 9.21, 31.81], [3.2, 2.13, 31.84], [5.24, 10.18, 31.81], [4.38, 1.16, 31.81], [1.17, 10.19, 31.8], [2.03, 1.16, 31.8], [3.21, 3.09, 30.65], [6.42, 2.57, 30.64], [3.21, 11.15, 29.69], [6.42, 0.18, 29.66], [6.42, 2.08, 28.66], [3.21, 9.27, 28.53], [3.21, 0.71, 28.48], [6.42, 10.69, 28.39], [2.05, 1.72, 28.47], [1.16, 9.68, 28.37], [4.37, 1.72, 28.47], [5.26, 9.68, 28.37], [6.42, 0.37, 27.28], [3.21, 11.17, 27.29]], "relaxed_positions_A": [[1.6, 2.84, 7.5], [1.61, 1.02, 7.46], [1.6, 4.66, 7.47], [6.42, 0.2, 8.33], [6.42, 5.48, 8.33], [1.61, 8.53, 9.33], [1.61, 10.36, 9.19], [1.61, 6.71, 9.19], [6.42, 2.84, 10.2], [0.0, 1.02, 10.19], [6.42, 4.67, 10.2], [1.61, 11.32, 11.07], [1.6, 5.74, 11.07], [0.0, 8.53, 11.97], [0.0, 10.35, 12.0], [6.42, 6.72, 12.0], [1.61, 2.84, 12.9], [1.61, 1.02, 12.9], [1.61, 4.67, 12.9], [0.0, 0.0, 13.83], [0.0, 5.69, 13.83], [1.61, 8.53, 14.76], [1.61, 10.36, 14.76], [1.61, 6.71, 14.76], [0.0, 2.84, 15.69], [0.0, 1.02, 15.69], [0.0, 4.67, 15.69], [1.61, 0.0, 16.61], [1.61, 5.69, 16.61], [3.21, 8.53, 17.54], [3.21, 10.36, 17.54], [3.21, 6.71, 17.54], [1.61, 2.84, 18.47], [1.61, 1.02, 18.47], [1.61, 4.67, 18.47], [0.0, 0.0, 19.39], [0.0, 5.69, 19.39], [1.61, 8.53, 20.32], [1.61, 10.36, 20.32], [1.61, 6.71, 20.32], [-0.0, 2.85, 21.23], [-0.0, 1.03, 21.23], [6.42, 4.66, 21.23], [1.61, 0.04, 22.16], [1.6, 5.65, 22.16], [3.21, 8.51, 23.03], [3.21, 10.35, 23.03], [3.21, 6.68, 23.03], [1.61, 2.84, 23.95], [1.64, 1.04, 24.04], [1.58, 4.64, 24.04], [6.42, 11.31, 24.91], [6.42, 5.86, 24.92], [1.61, 8.53, 25.48], [1.56, 10.28, 25.54], [1.65, 6.78, 25.55], [4.82, 2.84, 7.5], [4.82, 1.02, 7.46], [4.81, 4.66, 7.47], [3.21, 0.2, 8.33], [3.2, 5.48, 8.33], [4.82, 8.53, 9.33], [4.82, 10.36, 9.19], [4.82, 6.71, 9.19], [3.21, 2.84, 10.2], [3.21, 1.02, 10.19], [3.21, 4.67, 10.2], [4.82, 11.32, 11.07], [4.82, 5.74, 11.07], [3.21, 8.53, 11.97], [3.21, 10.35, 12.0], [3.21, 6.72, 12.0], [4.82, 2.84, 12.9], [4.82, 1.02, 12.9], [4.82, 4.67, 12.9], [3.21, 0.0, 13.83], [3.21, 5.69, 13.83], [4.82, 8.53, 14.76], [4.82, 10.36, 14.76], [4.82, 6.71, 14.76], [3.21, 2.84, 15.69], [3.21, 1.02, 15.69], [3.21, 4.67, 15.69], [4.82, 0.0, 16.61], [4.82, 5.69, 16.61], [6.42, 8.53, 17.54], [6.42, 10.36, 17.54], [6.42, 6.71, 17.54], [4.82, 2.84, 18.47], [4.82, 1.02, 18.47], [4.82, 4.67, 18.47], [3.21, 0.0, 19.39], [3.21, 5.69, 19.39], [4.82, 8.53, 20.32], [4.82, 10.36, 20.32], [4.82, 6.71, 20.32], [3.21, 2.84, 21.23], [3.21, 1.03, 21.23], [3.21, 4.65, 21.23], [4.82, 0.04, 22.16], [4.82, 5.65, 22.16], [-0.0, 8.55, 23.03], [-0.0, 10.38, 23.03], [-0.0, 6.72, 23.03], [4.82, 2.84, 23.95], [4.79, 1.04, 24.04], [4.85, 4.64, 24.04], [3.21, 11.2, 24.91], [3.21, 5.75, 24.91], [4.82, 8.53, 25.48], [4.86, 10.28, 25.54], [4.77, 6.78, 25.55], [6.42, 8.18, 46.31], [3.21, 8.86, 46.31], [3.21, 4.9, 45.04], [6.42, 6.44, 45.05], [6.42, 3.51, 45.21], [3.21, 7.84, 45.21], [5.26, 4.54, 45.22], [4.37, 6.81, 45.23], [1.15, 4.54, 45.23], [2.05, 6.81, 45.23], [3.2, 8.7, 43.92], [0.0, 8.33, 43.92], [3.2, 5.42, 43.0], [6.42, 5.93, 43.0], [6.42, 7.83, 41.82], [3.21, 3.52, 41.82], [3.21, 6.37, 41.8], [6.42, 4.98, 41.8], [2.03, 7.34, 41.79], [1.17, 4.01, 41.8], [4.38, 7.35, 41.8], [5.24, 4.0, 41.81], [6.4, 5.93, 40.61], [3.22, 5.42, 40.61], [0.01, 8.27, 39.67], [3.2, 8.77, 39.67], [3.2, 4.97, 38.48], [6.42, 6.38, 38.48], [6.42, 3.53, 38.48], [3.21, 7.82, 38.48], [5.24, 4.5, 38.48], [4.39, 6.85, 38.48], [1.16, 4.51, 38.48], [2.04, 6.84, 38.48], [3.19, 8.77, 37.28], [0.01, 8.27, 37.28], [3.22, 5.43, 36.35], [6.41, 5.93, 36.35], [6.42, 7.82, 35.15], [3.21, 3.53, 35.15], [3.21, 6.37, 35.15], [6.42, 4.98, 35.15], [2.03, 7.34, 35.15], [1.18, 4.01, 35.15], [4.38, 7.36, 35.15], [5.25, 4.0, 35.15], [6.4, 5.93, 33.95], [3.22, 5.42, 33.95], [0.01, 8.27, 33.02], [3.2, 8.77, 33.02], [3.21, 5.0, 31.83], [6.42, 6.38, 31.81], [6.42, 3.54, 31.84], [3.21, 7.83, 31.81], [5.24, 4.5, 31.83], [4.38, 6.86, 31.83], [1.17, 4.51, 31.82], [2.03, 6.85, 31.82], [3.21, 8.78, 30.61], [6.42, 8.26, 30.61], [3.21, 5.47, 29.7], [6.42, 5.9, 29.7], [6.42, 7.77, 28.43], [3.21, 3.58, 28.64], [3.21, 6.35, 28.42], [6.42, 4.95, 28.49], [2.05, 7.35, 28.43], [1.16, 3.94, 28.49], [4.37, 7.36, 28.43], [5.26, 3.94, 28.49], [-0.0, 5.87, 27.31], [3.21, 5.29, 27.32], [6.42, 2.49, 46.31], [3.21, 3.18, 46.31], [3.21, 10.59, 45.04], [6.42, 0.76, 45.05], [6.42, 9.2, 45.21], [3.21, 2.15, 45.21], [5.26, 10.23, 45.22], [4.37, 1.12, 45.23], [1.15, 10.23, 45.23], [2.05, 1.12, 45.23], [3.2, 3.02, 43.92], [0.0, 2.64, 43.92], [3.2, 11.11, 43.0], [6.42, 0.24, 43.0], [6.42, 2.15, 41.82], [3.21, 9.21, 41.82], [3.21, 0.68, 41.8], [6.42, 10.67, 41.8], [2.03, 1.65, 41.79], [1.17, 9.7, 41.8], [4.38, 1.66, 41.8], [5.24, 9.69, 41.81], [6.4, 0.24, 40.61], [3.22, 11.11, 40.61], [0.01, 2.58, 39.67], [3.2, 3.08, 39.67], [3.2, 10.66, 38.48], [6.42, 0.69, 38.48], [6.42, 9.22, 38.48], [3.21, 2.13, 38.48], [5.24, 10.19, 38.48], [4.39, 1.16, 38.48], [1.16, 10.2, 38.48], [2.04, 1.15, 38.48], [3.19, 3.08, 37.28], [0.01, 2.58, 37.28], [3.22, 11.12, 36.35], [6.41, 0.24, 36.35], [6.42, 2.13, 35.15], [3.21, 9.22, 35.15], [3.21, 0.68, 35.15], [6.42, 10.67, 35.15], [2.03, 1.66, 35.15], [1.18, 9.7, 35.15], [4.38, 1.67, 35.15], [5.25, 9.68, 35.15], [6.4, 0.24, 33.95], [3.22, 11.11, 33.95], [0.01, 2.58, 33.02], [3.2, 3.08, 33.02], [3.21, 10.66, 31.81], [6.42, 0.67, 31.83], [6.42, 9.21, 31.81], [3.21, 2.13, 31.84], [5.24, 10.19, 31.82], [4.39, 1.16, 31.83], [1.17, 10.19, 31.82], [2.03, 1.15, 31.82], [3.21, 3.1, 30.65], [6.42, 2.57, 30.65], [3.21, 11.14, 29.7], [6.42, 0.2, 29.7], [6.42, 2.09, 28.64], [3.21, 9.27, 28.44], [3.21, 0.71, 28.49], [6.42, 10.69, 28.42], [2.05, 1.72, 28.49], [1.16, 9.69, 28.43], [4.37, 1.72, 28.49], [5.26, 9.69, 28.42], [6.42, 0.38, 27.32], [3.21, 11.17, 27.31]], "largest_force_eV_per_A": 0.037}, "notes_on_the_results": {"warnings": ["In the slab of ScPO₄, the elements' potentials have shifted from the bulk's by amounts that differ by 0.34 eV, and their mean places its edges."]}, "run_times": ["structure search with the learned potential PET-MAD and D3 (256 atoms): 725 s on 16 vCPUs (AMD EPYC).", "r²SCAN+rVV10 potentials and edges of a bulk crystal in our DFT code, 2 runs (8 to 12 atoms): 4 to 5 s each on 16 vCPUs (AMD EPYC).", "HSE06 band edges of a bulk crystal in our DFT code, 2 runs (8 to 12 atoms): 6 to 14 s each on 16 vCPUs (AMD EPYC).", "r²SCAN+rVV10 relaxation of a slab in our DFT code, 3 runs (112 to 256 atoms): 71 to 3,076 s each on 16 vCPUs (AMD EPYC, Intel Xeon).", "r²SCAN+rVV10 single point of a slab in our DFT code, 3 runs (112 to 256 atoms): 44 to 370 s each on 16 vCPUs (AMD EPYC, Intel Xeon)."]}